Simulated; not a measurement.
{"material": "R-3m Sr₃P₂O₈(0001) on R-3c Al₂O₃(0001)", "family": "junctions of semiconductors and insulators", "design": {"substrate": "Al2O3", "film": "Sr3P2O8", "fit": 1}, "method": "One abrupt interface between two stoichiometric slabs in vacuum, at 0 K, with the film strained to the substrate. Indices are on the axes of each space group's standard setting. Each crystal was relaxed beforehand in r²SCAN+rVV10 in VASP. The learned potential PET-MAD ranked its faces and endings, and with D3 chose the arrangement, and but for magnetic metals and some other magnets set the film's thinning and inner displacements and each slab's far face, which DFT holds as they are. r²SCAN+rVV10 in our DFT code (PAW, 480 eV, dipole correction) relaxed up to 6 Å on each side of the interface, and the same atoms of each slab alone, for up to three pairs of endings. The values are those of the pair with the highest work of separation less the cost of its two cuts, which is the potential's less what the bare slabs gain in DFT. Band edges are those of the unstrained bulk crystals in HSE06, plus any spin–orbit shift from r²SCAN in VASP, lined up by the atoms' potentials in each slab's middle, and followed to the interface along any field there.", "check_against_measurements": {"summary": "The valence offsets were compared with published measurements on 103 pairs, whatever face was measured, and the conduction offsets on 40, many of them derived from measured gaps. They were 0.91 and 0.93 eV off (root mean square). Half of the valence offsets were within 0.38 eV, but 19 missed by over 1 eV, and the worst by 3.9 eV. Sorted afterwards, those with a face that is said to be made neutral by a partly filled plane, or with a warning of a field, did no better than predicting no change, and those with a gap of over 6 eV were about 1.2 eV off. The work and the dipole are unchecked. About a fifth of the library was added after this comparison: most of its magnets, ordered alloys and semimetals, every crystal of over 24 atoms, and those with Pr, Nd or a noble gas.", "properties": {"valence offset": {"bar": "missed, with a mean error in a change of 0.92 eV, against a bar of 0.35 and 1.76 for predicting no change", "least_change_taken_as_resolved": "0.95 eV"}, "conduction offset": {"bar": "missed, with a mean error in a change of 0.70 eV, against a bar of 0.35 and 1.42 for predicting no change", "least_change_taken_as_resolved": "0.95 eV"}}}, "known_limit": "Our DFT code often warns that a k-mesh, which is shifted off Γ, lacks the crystal's symmetry. For 107 bulk crystals with that warning, the HSE06 gaps were within 0.1 eV of VASP's. Its effect on the slabs is untested.", "warnings": ["Nothing tests whether the two crystals would react, or whether this interface could be grown. Other faces, endings or oxygen contents can give very different values."], "caution": "Some of these results are doubtful; see the notes after them.", "substrate": {"formula": "Al2O3", "space_group": "R-3c", "lattice_lengths_A": [4.749, 4.749, 12.952], "face": "(0001)", "cells_in_the_ending": 1, "outer_planes_before_relaxing": "Al, O₃ at 0.8 Å, Al at 1.7 Å, Al at 2.2 Å", "hse06_gap_eV": 8.2, "r2scan_rvv10_gap_without_spin_orbit_coupling_eV": 7.18, "spin_orbit_coupling_included": false, "bare_ionisation_energy_eV": 7.6, "bare_electron_affinity_eV": -0.59}, "film": {"formula": "Sr3P2O8", "space_group": "R-3m", "lattice_lengths_A": [5.363, 5.363, 19.742], "face": "(0001)", "cells_in_the_ending": 1, "outer_planes_before_relaxing": "Sr, O₃ at 0.5 Å, P at 1.1 Å, SrO₂ at 2.5 Å", "note": "The lattice lengths are the unstrained crystal's, and the bare levels the strained film's.", "hse06_gap_eV": 7.53, "r2scan_rvv10_gap_without_spin_orbit_coupling_eV": 6.48, "spin_orbit_coupling_included": true, "bare_ionisation_energy_eV": 5.48, "bare_electron_affinity_eV": -2.06}, "fit": "3 cells of Sr₃P₂O₈(0001) on 4 of Al₂O₃(0001), with [01-10] along [1-210], in 78.1 Å² and 277 atoms; the film is strained by +2.2% and +2.2% in the plane and −1.0% along its normal", "values": {"valence_offset_eV": 0.3, "conduction_offset_eV": -0.36, "work_of_separation_J_per_m2": 1.88, "shortest_distance_across_A": 1.83, "interface_dipole_eV": -1.82, "alignment": "straddling (type I), with the lower conduction edge in Sr₃P₂O₈ and the higher valence edge in Sr₃P₂O₈"}, "standard_errors": {}, "definitions": {"valence_offset_eV": "The film's valence edge less the substrate's.", "conduction_offset_eV": "The film's conduction edge less the substrate's.", "work_of_separation_J_per_m2": "The energy to part the interface into two relaxed slabs, with the film still strained.", "shortest_distance_across_A": "The shortest distance between an atom of the substrate and one of the film.", "interface_dipole_eV": "How far joining raises the film's levels against the substrate's, from where a common vacuum level puts them."}, "search": ["the learned potential PET-MAD, with D3's dispersion, relaxed 32 placings, and has a work of separation of 1.89 J/m² for this one", "Al₂O₃ ends, before relaxing and in one cell of its face, in Al, O₃ at 0.8 Å, Al at 1.7 Å, Al at 2.2 Å", "Sr₃P₂O₈ ends, before relaxing and in one cell of its face, in Sr, O₃ at 0.5 Å, P at 1.1 Å, SrO₂ at 2.5 Å"], "other_endings": [], "bonding": "shortest distance across 1.83 Å (O–Al, the film's atom first); contacts within 1.17 times their covalent radii and 0.7 Å of both atoms' shortest: O–Al 3.8 per nm² at 1.83 Å, Sr–O 11.5 per nm² at 2.62–2.71 Å, Sr–Al 2.6 per nm² at 2.92–3.18 Å", "structure": {"cell_A": [[9.498, 0.0, 0.0], [-4.749, 8.226, 0.0], [0.0, 0.0, 50.4]], "symbols": "Al O O O Al Al O O O Al Al O O O Al Al O O O Al Al O O O Al Al O O O Al Al O O O Al Al O O O Al Al O O O Al Al O O O Al Al O O O Al Al O O O Al Al O O O Al Al O O O Al Al O O O Al Al O O O Al Al O O O Al Al O O O Al Al O O O Al Al O O O Al Al O O O Al Al O O O Al Al O O O Al Al O O O Al Al O O O Al Al O O O Al Al O O O Al Al O O O Al Al O O O Al Al O O O Al Al O O O Al Al O O O Al Sr O O O P O Sr O P O O O Sr Sr O O O P O Sr O P O O O Sr Sr O O O P O Sr O P O O O Sr Sr O O O P O Sr O P O O O Sr Sr O O O P O Sr O P O O O Sr Sr O O O P O Sr O P O O O Sr Sr O O O P O Sr O P O O O Sr Sr O O O P O Sr O P O O O Sr Sr O O O P O Sr O P O O O Sr", "substrate_atoms": 160, "positions_from_the_learned_potential_A": [[0.0, 2.74, 7.54], [0.8, 1.27, 7.73], [0.87, 4.17, 7.73], [3.07, 2.78, 7.73], [2.37, 1.37, 8.61], [7.12, 4.11, 8.88], [1.64, 0.09, 9.88], [3.85, 1.37, 9.88], [1.63, 2.65, 9.88], [0.0, 2.74, 10.75], [2.37, 1.37, 11.21], [0.73, 4.0, 12.05], [-1.45, 2.74, 12.05], [0.73, 1.48, 12.05], [2.37, 4.11, 12.89], [0.0, 2.74, 13.37], [1.65, 2.85, 14.21], [-0.92, 4.11, 14.21], [4.02, 1.26, 14.21], [2.37, 1.37, 15.05], [0.0, 0.0, 15.53], [3.1, 2.63, 16.37], [0.92, 1.37, 16.37], [3.1, 0.11, 16.37], [-0.0, 2.74, 17.21], [2.37, 1.37, 17.69], [-0.73, 1.48, 18.53], [1.45, 2.74, 18.53], [-0.73, 4.0, 18.53], [2.41, 4.11, 19.4], [-0.0, 2.74, 19.68], [0.7, 1.38, 20.75], [0.83, 4.04, 20.75], [3.12, 2.84, 20.72], [2.42, 1.37, 21.78], [4.73, 8.19, 22.04], [1.59, 0.07, 22.8], [3.93, 1.3, 22.91], [1.61, 2.7, 22.82], [0.0, 2.74, 22.09], [-2.37, 6.86, 7.54], [-1.57, 5.38, 7.73], [3.25, 0.06, 7.73], [0.7, 6.89, 7.73], [0.0, 5.48, 8.61], [4.75, 8.23, 8.88], [-0.74, 4.2, 9.88], [1.48, 5.48, 9.88], [-0.74, 6.76, 9.88], [-2.37, 6.85, 10.75], [-0.0, 5.48, 11.21], [-1.65, 8.11, 12.05], [-3.83, 6.85, 12.05], [-1.65, 5.6, 12.05], [-0.0, 8.23, 12.89], [-2.37, 6.85, 13.37], [-0.73, 6.97, 14.21], [-3.29, 8.23, 14.21], [1.65, 5.37, 14.21], [-0.0, 5.48, 15.05], [-2.37, 4.11, 15.53], [0.73, 6.74, 16.37], [-1.45, 5.48, 16.37], [0.73, 4.22, 16.37], [-2.37, 6.85, 17.21], [0.0, 5.48, 17.69], [-3.1, 5.6, 18.53], [-0.92, 6.85, 18.53], [-3.1, 8.11, 18.53], [4.75, 0.0, 19.37], [-2.37, 6.87, 19.88], [-1.65, 5.4, 20.72], [3.28, 0.03, 20.7], [0.71, 6.94, 20.7], [-0.02, 5.52, 21.78], [-2.39, 4.15, 22.04], [-0.77, 4.16, 22.82], [1.52, 5.45, 22.8], [-0.72, 6.86, 22.91], [-2.38, 6.89, 23.41], [4.75, 2.74, 7.54], [5.55, 1.27, 7.73], [5.62, 4.17, 7.73], [7.82, 2.78, 7.73], [7.12, 1.37, 8.61], [2.37, 4.11, 8.88], [6.39, 0.09, 9.88], [8.6, 1.37, 9.88], [6.38, 2.65, 9.88], [4.75, 2.74, 10.75], [7.12, 1.37, 11.21], [5.48, 4.0, 12.05], [3.29, 2.74, 12.05], [5.48, 1.48, 12.05], [7.12, 4.11, 12.89], [4.75, 2.74, 13.37], [6.4, 2.85, 14.21], [3.83, 4.11, 14.21], [8.77, 1.26, 14.21], [7.12, 1.37, 15.05], [4.75, 0.0, 15.53], [7.85, 2.63, 16.37], [5.67, 1.37, 16.37], [7.85, 0.11, 16.37], [4.75, 2.74, 17.21], [7.12, 1.37, 17.69], [4.02, 1.48, 18.53], [6.2, 2.74, 18.53], [4.02, 4.0, 18.53], [-2.39, 4.14, 19.4], [4.76, 2.73, 19.87], [5.51, 1.26, 20.7], [5.68, 4.13, 20.7], [-1.53, 2.81, 20.75], [7.1, 1.34, 21.78], [4.75, 0.0, 21.93], [6.29, 0.06, 22.91], [8.66, 1.37, 22.82], [6.39, 2.7, 22.8], [4.78, 2.73, 23.41], [2.38, 6.86, 7.54], [3.18, 5.38, 7.73], [8.0, 0.06, 7.73], [5.45, 6.89, 7.73], [4.75, 5.48, 8.61], [0.0, 8.23, 8.88], [4.01, 4.2, 9.88], [6.23, 5.48, 9.88], [4.01, 6.76, 9.88], [2.37, 6.85, 10.75], [4.75, 5.48, 11.21], [3.1, 8.11, 12.05], [0.92, 6.85, 12.05], [3.1, 5.6, 12.05], [4.75, 8.23, 12.89], [2.37, 6.85, 13.37], [4.02, 6.97, 14.21], [1.45, 8.23, 14.21], [6.4, 5.37, 14.21], [4.75, 5.48, 15.05], [2.37, 4.11, 15.53], [5.48, 6.74, 16.37], [3.29, 5.48, 16.37], [5.48, 4.22, 16.37], [2.37, 6.85, 17.21], [4.75, 5.48, 17.69], [1.65, 5.6, 18.53], [3.83, 6.85, 18.53], [1.65, 8.11, 18.53], [4.73, 8.2, 19.4], [2.36, 6.85, 19.88], [3.11, 5.36, 20.7], [3.27, 8.22, 20.72], [5.46, 6.97, 20.7], [4.75, 5.48, 21.69], [2.42, 4.11, 22.04], [4.0, 4.2, 22.91], [6.24, 5.47, 22.91], [4.01, 6.78, 22.91], [2.35, 6.83, 23.41], [3.17, 8.22, 42.86], [0.9, 4.2, 42.5], [3.04, 5.53, 42.5], [0.82, 6.72, 42.49], [1.59, 5.48, 41.97], [3.17, 8.22, 40.59], [4.75, 5.48, 40.59], [1.6, 5.48, 40.43], [3.17, 8.22, 39.06], [3.89, 4.01, 38.56], [-3.05, 5.47, 38.56], [3.91, 6.96, 38.56], [1.58, 5.48, 38.03], [4.75, 5.48, 36.51], [2.46, 6.94, 35.96], [-0.11, 5.51, 35.97], [2.41, 4.0, 35.96], [3.17, 2.74, 35.45], [4.75, 5.48, 34.11], [1.58, 5.48, 34.01], [3.17, 2.74, 33.92], [4.75, 5.48, 32.58], [5.46, 6.77, 32.06], [3.28, 5.45, 32.06], [5.51, 4.22, 32.06], [-1.58, 5.48, 31.52], [1.59, 5.48, 30.0], [3.98, 4.24, 29.49], [6.21, 5.43, 29.48], [4.06, 6.77, 29.48], [4.75, 5.48, 28.97], [1.82, 5.85, 27.55], [3.12, 8.13, 27.49], [4.74, 5.47, 27.44], [1.6, 5.51, 26.08], [2.28, 6.71, 25.23], [0.12, 5.52, 25.71], [2.33, 4.24, 25.67], [4.75, 5.49, 25.07], [-1.58, 5.48, 42.86], [5.65, 1.46, 42.5], [7.79, 2.78, 42.5], [5.57, 3.97, 42.49], [6.34, 2.74, 41.97], [-1.58, 5.48, 40.59], [-0.0, 2.74, 40.59], [6.35, 2.73, 40.43], [-1.58, 5.48, 39.06], [8.64, 1.27, 38.56], [1.7, 2.73, 38.56], [-0.84, 4.21, 38.56], [6.33, 2.74, 38.03], [0.0, 2.74, 36.51], [-2.29, 4.2, 35.96], [4.64, 2.77, 35.97], [7.16, 1.25, 35.96], [3.17, 8.22, 35.45], [0.0, 2.74, 34.11], [6.33, 2.74, 34.01], [3.17, 8.22, 33.92], [0.0, 2.74, 32.58], [0.71, 4.02, 32.06], [-1.47, 2.71, 32.06], [0.76, 1.48, 32.06], [3.17, 2.74, 31.52], [6.33, 2.74, 30.0], [-0.72, 1.46, 29.41], [1.47, 2.75, 29.42], [-0.74, 4.01, 29.43], [0.0, 2.74, 28.91], [5.88, 2.75, 27.55], [-1.63, 5.55, 27.5], [0.0, 2.76, 27.39], [6.3, 2.74, 26.08], [7.03, 4.01, 25.69], [4.92, 2.73, 25.23], [7.03, 1.46, 25.71], [-0.0, 2.74, 25.02], [3.17, 2.74, 42.86], [-3.85, 6.94, 42.5], [3.04, 0.04, 42.5], [0.82, 1.23, 42.49], [-3.16, 8.22, 41.97], [3.17, 2.74, 40.59], [-0.0, 8.22, 40.59], [-3.15, 8.22, 40.43], [3.17, 2.74, 39.06], [-0.86, 6.76, 38.56], [1.7, 8.21, 38.56], [3.91, 1.47, 38.56], [-3.16, 8.22, 38.03], [0.0, 8.22, 36.51], [2.46, 1.45, 35.96], [9.38, 0.03, 35.97], [-2.34, 6.74, 35.96], [-1.58, 5.48, 35.45], [0.0, 8.22, 34.11], [-3.17, 8.22, 34.01], [-1.58, 5.48, 33.92], [0.0, 8.22, 32.58], [5.46, 1.28, 32.06], [-1.47, 8.19, 32.06], [0.76, 6.97, 32.06], [3.17, 8.22, 31.52], [-3.16, 8.22, 30.0], [-0.68, 6.92, 29.49], [6.22, 0.06, 29.49], [3.96, 1.23, 29.48], [0.0, 8.22, 28.98], [-2.95, 7.81, 27.56], [3.26, 2.77, 27.5], [0.01, 8.22, 27.45], [-3.15, 8.19, 26.09], [2.34, 1.24, 25.73], [-4.61, 8.19, 25.7], [-2.45, 7.01, 25.23], [4.75, 0.0, 25.11]], "relaxed_positions_A": [[0.0, 2.74, 7.54], [0.8, 1.27, 7.73], [0.87, 4.17, 7.73], [3.07, 2.78, 7.73], [2.37, 1.37, 8.61], [7.12, 4.11, 8.88], [1.64, 0.09, 9.88], [3.85, 1.37, 9.88], [1.63, 2.65, 9.88], [0.0, 2.74, 10.75], [2.37, 1.37, 11.21], [0.73, 4.0, 12.05], [-1.45, 2.74, 12.05], [0.73, 1.48, 12.05], [2.37, 4.11, 12.89], [0.0, 2.74, 13.37], [1.65, 2.85, 14.21], [-0.92, 4.11, 14.21], [4.02, 1.26, 14.21], [2.37, 1.37, 15.05], [0.0, 0.0, 15.53], [3.1, 2.63, 16.37], [0.92, 1.37, 16.37], [3.1, 0.11, 16.37], [0.0, 2.74, 17.21], [2.37, 1.37, 17.69], [-0.73, 1.48, 18.53], [1.45, 2.74, 18.53], [-0.73, 4.0, 18.53], [2.41, 4.11, 19.4], [0.0, 2.74, 19.68], [0.71, 1.38, 20.75], [0.83, 4.04, 20.75], [3.12, 2.84, 20.73], [2.42, 1.37, 21.79], [4.73, 8.19, 22.04], [1.59, 0.07, 22.8], [3.93, 1.3, 22.91], [1.61, 2.7, 22.82], [0.0, 2.74, 22.09], [-2.37, 6.86, 7.54], [-1.57, 5.38, 7.73], [3.25, 0.06, 7.73], [0.7, 6.89, 7.73], [0.0, 5.48, 8.61], [4.75, 8.23, 8.88], [-0.74, 4.2, 9.88], [1.48, 5.48, 9.88], [-0.74, 6.76, 9.88], [-2.37, 6.85, 10.75], [-0.0, 5.48, 11.21], [-1.65, 8.11, 12.05], [-3.83, 6.85, 12.05], [-1.65, 5.6, 12.05], [0.0, 8.23, 12.89], [-2.37, 6.85, 13.37], [-0.73, 6.97, 14.21], [-3.29, 8.23, 14.21], [1.65, 5.37, 14.21], [0.0, 5.48, 15.05], [-2.37, 4.11, 15.53], [0.73, 6.74, 16.37], [-1.45, 5.48, 16.37], [0.73, 4.22, 16.37], [-2.37, 6.85, 17.21], [0.0, 5.48, 17.69], [-3.1, 5.6, 18.53], [-0.92, 6.85, 18.53], [-3.1, 8.11, 18.53], [4.75, -0.0, 19.36], [-2.37, 6.87, 19.88], [-1.65, 5.4, 20.73], [3.28, 0.03, 20.7], [0.71, 6.94, 20.7], [-0.02, 5.52, 21.79], [-2.39, 4.15, 22.04], [-0.77, 4.16, 22.82], [1.52, 5.45, 22.8], [-0.72, 6.86, 22.91], [-2.38, 6.89, 23.42], [4.75, 2.74, 7.54], [5.55, 1.27, 7.73], [5.62, 4.17, 7.73], [7.82, 2.78, 7.73], [7.12, 1.37, 8.61], [2.37, 4.11, 8.88], [6.39, 0.09, 9.88], [8.6, 1.37, 9.88], [6.38, 2.65, 9.88], [4.75, 2.74, 10.75], [7.12, 1.37, 11.21], [5.48, 4.0, 12.05], [3.29, 2.74, 12.05], [5.48, 1.48, 12.05], [7.12, 4.11, 12.89], [4.75, 2.74, 13.37], [6.4, 2.85, 14.21], [3.83, 4.11, 14.21], [8.77, 1.26, 14.21], [7.12, 1.37, 15.05], [4.75, 0.0, 15.53], [7.85, 2.63, 16.37], [5.67, 1.37, 16.37], [7.85, 0.11, 16.37], [4.75, 2.74, 17.21], [7.12, 1.37, 17.69], [4.02, 1.48, 18.53], [6.2, 2.74, 18.53], [4.02, 4.0, 18.53], [-2.39, 4.14, 19.4], [4.76, 2.73, 19.88], [5.51, 1.26, 20.7], [5.68, 4.13, 20.7], [-1.53, 2.81, 20.75], [7.1, 1.34, 21.79], [4.75, -0.0, 21.93], [6.29, 0.06, 22.91], [8.66, 1.37, 22.82], [6.39, 2.7, 22.8], [4.78, 2.73, 23.42], [2.38, 6.86, 7.54], [3.18, 5.38, 7.73], [8.0, 0.06, 7.73], [5.45, 6.89, 7.73], [4.75, 5.48, 8.61], [0.0, 8.23, 8.88], [4.01, 4.2, 9.88], [6.23, 5.48, 9.88], [4.01, 6.76, 9.88], [2.37, 6.85, 10.75], [4.75, 5.48, 11.21], [3.1, 8.11, 12.05], [0.92, 6.85, 12.05], [3.1, 5.6, 12.05], [4.75, 8.23, 12.89], [2.37, 6.85, 13.37], [4.02, 6.97, 14.21], [1.45, 8.23, 14.21], [6.4, 5.37, 14.21], [4.75, 5.48, 15.05], [2.37, 4.11, 15.53], [5.48, 6.74, 16.37], [3.29, 5.48, 16.37], [5.48, 4.22, 16.37], [2.37, 6.85, 17.21], [4.75, 5.48, 17.69], [1.65, 5.6, 18.53], [3.83, 6.85, 18.53], [1.65, 8.11, 18.53], [4.73, 8.2, 19.4], [2.36, 6.85, 19.88], [3.11, 5.36, 20.7], [3.27, 8.22, 20.73], [5.46, 6.97, 20.7], [4.75, 5.48, 21.68], [2.42, 4.11, 22.04], [3.99, 4.2, 22.91], [6.24, 5.47, 22.91], [4.01, 6.78, 22.91], [2.35, 6.84, 23.42], [3.17, 8.22, 42.86], [0.9, 4.2, 42.49], [3.04, 5.53, 42.5], [0.82, 6.72, 42.49], [1.59, 5.48, 41.96], [3.17, 8.22, 40.59], [4.74, 5.48, 40.58], [1.6, 5.48, 40.42], [3.17, 8.22, 39.05], [3.89, 4.02, 38.56], [-3.05, 5.47, 38.56], [3.91, 6.96, 38.55], [1.58, 5.48, 38.03], [4.75, 5.48, 36.51], [2.46, 6.94, 35.96], [-0.11, 5.51, 35.96], [2.41, 4.0, 35.96], [3.17, 2.74, 35.45], [4.75, 5.48, 34.1], [1.58, 5.48, 34.01], [3.17, 2.74, 33.92], [4.75, 5.48, 32.57], [5.46, 6.77, 32.06], [3.28, 5.45, 32.06], [5.51, 4.23, 32.06], [-1.58, 5.48, 31.51], [1.58, 5.48, 29.99], [3.98, 4.24, 29.49], [6.21, 5.44, 29.48], [4.05, 6.77, 29.48], [4.75, 5.48, 28.97], [1.82, 5.85, 27.56], [3.12, 8.13, 27.49], [4.75, 5.48, 27.44], [1.6, 5.5, 26.09], [2.28, 6.7, 25.24], [0.12, 5.52, 25.72], [2.33, 4.23, 25.68], [4.75, 5.48, 25.06], [-1.58, 5.48, 42.86], [5.64, 1.46, 42.49], [7.79, 2.79, 42.5], [5.57, 3.98, 42.49], [6.34, 2.74, 41.96], [-1.58, 5.48, 40.59], [-0.0, 2.74, 40.58], [6.35, 2.74, 40.42], [-1.58, 5.48, 39.05], [8.64, 1.27, 38.56], [1.7, 2.73, 38.56], [-0.84, 4.22, 38.55], [6.33, 2.74, 38.03], [0.0, 2.74, 36.51], [-2.29, 4.2, 35.96], [4.63, 2.77, 35.96], [7.16, 1.25, 35.96], [3.17, 8.22, 35.45], [0.0, 2.74, 34.1], [6.33, 2.74, 34.01], [3.17, 8.22, 33.92], [0.0, 2.74, 32.57], [0.71, 4.02, 32.06], [-1.47, 2.71, 32.06], [0.76, 1.48, 32.06], [3.17, 2.74, 31.51], [6.33, 2.74, 29.99], [-0.72, 1.46, 29.42], [1.47, 2.75, 29.42], [-0.75, 4.0, 29.42], [0.0, 2.74, 28.91], [5.9, 2.76, 27.56], [-1.64, 5.56, 27.49], [-0.0, 2.75, 27.39], [6.31, 2.74, 26.09], [7.04, 4.01, 25.69], [4.92, 2.74, 25.24], [7.03, 1.46, 25.72], [0.0, 2.74, 25.01], [3.17, 2.74, 42.86], [-3.85, 6.94, 42.49], [3.04, 0.04, 42.5], [0.82, 1.23, 42.49], [-3.16, 8.22, 41.96], [3.17, 2.74, 40.59], [-0.0, 8.23, 40.58], [-3.15, 8.22, 40.42], [3.17, 2.74, 39.05], [-0.86, 6.76, 38.56], [1.7, 8.21, 38.56], [3.91, 1.47, 38.55], [-3.17, 8.22, 38.03], [0.0, 8.22, 36.51], [2.46, 1.46, 35.96], [9.38, 0.03, 35.96], [-2.34, 6.74, 35.96], [-1.58, 5.48, 35.45], [0.0, 8.23, 34.1], [-3.17, 8.22, 34.01], [-1.58, 5.48, 33.92], [0.0, 8.22, 32.57], [5.46, 1.28, 32.06], [-1.47, 8.2, 32.06], [0.76, 6.97, 32.06], [3.17, 8.22, 31.51], [-3.16, 8.22, 29.99], [-0.68, 6.92, 29.48], [6.21, 0.06, 29.49], [3.96, 1.24, 29.48], [0.0, 8.22, 28.97], [-2.96, 7.83, 27.56], [3.27, 2.76, 27.49], [0.01, 8.22, 27.45], [-3.15, 8.2, 26.09], [2.35, 1.25, 25.73], [-4.62, 8.2, 25.69], [-2.46, 7.01, 25.24], [4.75, -0.0, 25.1]], "largest_force_eV_per_A": 0.059}, "notes_on_the_results": {"warnings": ["The joined cell has rearranged, moving an atom of Al in Al₂O₃ by 1.6 Å, and another search could end elsewhere."]}, "run_times": ["structure search with the learned potential PET-MAD and D3 (277 atoms): 867 s on 16 vCPUs (AMD EPYC).", "r²SCAN+rVV10 potentials and edges of a bulk crystal in our DFT code, 2 runs (10 to 13 atoms): 6 to 8 s each on 16 vCPUs (AMD EPYC).", "HSE06 band edges of a bulk crystal in our DFT code, 2 runs (10 to 13 atoms): 11 to 20 s each on 16 vCPUs (AMD EPYC, Intel Xeon).", "r²SCAN+rVV10 relaxation of a slab in our DFT code, 3 runs (117 to 277 atoms): 60 to 756 s each on 16 vCPUs (AMD EPYC).", "r²SCAN+rVV10 single point of a slab in our DFT code (277 atoms): 254 s on 60 vCPUs (AMD EPYC).", "r²SCAN+rVV10 single point of a slab in our DFT code, 2 runs (117 to 160 atoms): 109 to 192 s each on 16 vCPUs (AMD EPYC)."]}